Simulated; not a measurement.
{"series": "Adsorption of oxidants on amorphous SiO₂ with 2.1 OSiMe₃ and 2.1 OH per nm²", "what_changes": "the oxidant", "about": "These values are gathered from the members' own records, and the series may have further members that aren't given here. A pair of members is compared in the methods that have both. The methods disagree on it if two put it in opposite orders, each by more than any stated margin, and it's otherwise too close to tell if one is within that margin. Signs are counted likewise. A percentage is null where the mean size is within the margin. Agreement between methods doesn't show that they're right.", "quantities": [{"quantity": "adsorption energy, in eV", "methods_and_checks": ["Plane-wave PAW DFT, with one adsorbate in a periodic slab's cell. A learned potential proposed the poses, r²SCAN+rVV10 relaxed the best, and the other functionals took its lowest structure, which they relaxed again on metals and left as it was elsewhere, so another form may be lower in them. Each value is for the lowest structure found in which the adsorbate stays whole, counted from the clean slab and the free adsorbate, and is negative for binding. A member that reacted in every start, or in effect in its lowest structure, is missing. Reactions weren't searched for and no barrier was calculated, so a member with no remark on a lower product may be only metastable too. Members can also differ in their cell, as each one's coverage shows, and unlike surfaces in their slab's thickness and in how fully they're ended."], "members": [{"member": "H2O", "note": "0.7 per nm²; hydrogen-bonded, reaching below the outermost atoms; counted from a metastable form of the clean slab; its class is unchecked against measurements; its own record has a doubt", "r²SCAN+rVV10": -0.61, "rev-vdW-DF2": -0.54, "RPBE-D3": -0.49, "HSE06-D3": -0.57, "ωB97M-V": -0.6}, {"member": "O2", "note": "0.7 per nm²; no bond to the surface, reaching below the outermost atoms; counted from a metastable form of the clean slab; the search also met a lower product of a reaction, at -1.73 eV in r²SCAN+rVV10; its class is unchecked against measurements", "r²SCAN+rVV10": -0.19, "rev-vdW-DF2": -0.16, "RPBE-D3": -0.15, "HSE06-D3": -0.15, "ωB97M-V": -0.18}, {"member": "O3", "note": "0.7 per nm²; no bond to the surface, reaching below the outermost atoms; counted from a metastable form of the clean slab; the search also met a lower product of a reaction, at -3.06 eV in r²SCAN+rVV10; its class is unchecked against measurements", "r²SCAN+rVV10": -0.33, "rev-vdW-DF2": -0.22, "RPBE-D3": -0.14, "HSE06-D3": -0.17, "ωB97M-V": -0.28}], "agreement": {"margin": 0.05, "all methods": {"on_each_member's_sign": {"agree": 3, "disagree": 0}, "on_each_pair's_order": {"agree": 2, "disagree": 0, "too_close_to_tell": 1}}, "rev-vdW-DF2 against r²SCAN+rVV10": {"on_each_member's_sign": {"agree": 3, "disagree": 0}, "on_each_pair's_order": {"agree": 3, "disagree": 0}, "mean_difference": 0.07, "mean_absolute_difference_as_percent_of_the_mean_size": 18.6, "mean_absolute_difference_in_changes_between_members_as_percent_of_their_mean_size": 19.0}, "RPBE-D3 against r²SCAN+rVV10": {"on_each_member's_sign": {"agree": 3, "disagree": 0}, "on_each_pair's_order": {"agree": 2, "disagree": 0, "too_close_to_tell": 1}, "mean_difference": 0.117, "mean_absolute_difference_as_percent_of_the_mean_size": 31.0, "mean_absolute_difference_in_changes_between_members_as_percent_of_their_mean_size": 35.7}, "HSE06-D3 against r²SCAN+rVV10": {"on_each_member's_sign": {"agree": 3, "disagree": 0}, "on_each_pair's_order": {"agree": 2, "disagree": 0, "too_close_to_tell": 1}, "mean_difference": 0.08, "mean_absolute_difference_as_percent_of_the_mean_size": 21.2, "mean_absolute_difference_in_changes_between_members_as_percent_of_their_mean_size": 28.6}, "ωB97M-V against r²SCAN+rVV10": {"on_each_member's_sign": {"agree": 3, "disagree": 0}, "on_each_pair's_order": {"agree": 3, "disagree": 0}, "mean_difference": 0.0233, "mean_absolute_difference_as_percent_of_the_mean_size": 6.2, "mean_absolute_difference_in_changes_between_members_as_percent_of_their_mean_size": 9.5}}}]}